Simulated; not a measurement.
{"reaction": "BCl3 + Si(CH3)3(N(CH3)2) → BCl2N(CH3)2 + SiCl(CH3)3", "what": "Exchange of ligands in the gas: Cl on B changes places with N(CH3)2 on the Si of Si(CH3)3(N(CH3)2).", "about": "One reaction of two uncharged molecules in the gas. The first is a precursor for atomic layer or chemical vapour deposition, a fragment of one or the product of its earlier exchanges, and the other a co-reactant, etchant, by-product or radical that it may meet. Such reactions run where doses overlap, and are only analogues of those on a surface. The reaction was listed by rule, so the same pair may react faster in another way, and its molecules may never have been made. Each is taken as a monomer, though some, such as BH3 and many of Al's, dimerise. Formulas show which atoms are joined, and no multiple bonds.", "method": {"program": "PySCF 2.15.1, in Gaussian basis sets with density fitting. Elements beyond Kr have scalar-relativistic core potentials, and lighter ones no relativity.", "search": "The learned potential OrbMol-v2 searched each molecule's shapes, conformers and spins. It sought the path from random guesses with the bonds half made, and by drawing the free molecules together, and followed each saddle down on both sides. Isomers of one complex are taken to interconvert freely.", "structures": "The lowest few forms of each molecule and the lowest path's saddles were relaxed in ωB97X-D3(BJ), in def2-TZVP with def2-SVP on C and H. So were that path's intermediates, and the reactants' complex and the deepest one where the potential binds them by over 34 kJ/mol, in one whole spin. That functional also gave the harmonic vibrations (by finite differences), the dipoles, the Mayer bond orders and the Hirshfeld charges, whose free atoms are spherical, spin-restricted Hartree–Fock ones.", "energies": "Single points on those structures in def2-TZVPD, with no counterpoise correction. ωB97M-V is the main method, and each molecule has the spin that is lowest in it. Open shells are unrestricted, and so is a singlet saddle, pair's complex or molecule with a partly filled d shell, where ωB97X-D3(BJ) finds that lower. Those states were tested for stability only in that functional, from which the others start. The d⁰ molecules of Cr, Ru and Os were tested too, unless a doubt says otherwise, but are taken as open shells only where all four functionals prefer that by 8 kJ/mol or more, since exact exchange favours it. Other singlet molecules are restricted and untested. r²SCAN has no exact exchange, and usually puts barriers too low. Spin–orbit coupling is left out, but for the levels of free O, OH and halogen atoms, which are from separate first-order PBE0 runs in our DFT code.", "CCSD(T)": "On restricted Hartree–Fock orbitals with a frozen core, in def2-TZVPP, plus MP2's change on going to def2-QZVPP. It isn't extrapolated to a complete basis. Transition metals' outer s and p shells, and the d shells of Ga to Br and In to I, are correlated in these valence bases with no counterpoise correction, which overbinds their saddles and complexes (by up to 26 kJ/mol, or 39%, in a few tests in MP2).", "thermal_terms": "Ideal gases at 1 bar, of rigid rotors with unscaled harmonic vibrations, each in one conformer. The entropy of modes under about 100 cm⁻¹ is damped by Grimme's formula. All the methods share these terms.", "rates": "Transition-state theory from the free reactants over each saddle, with Eckart's tunnelling. That is in series with their meeting, as hard spheres 5 Å across, and with the products' parting, by detailed balance with such a meeting (or for a single product, with its falling apart at kT/h). They're forward rates, in the limit of high pressure, with any complex in a steady state. An error of 10 kJ/mol changes one eightfold at 300 °C. The shared entropies' error can be tenfold too, and isn't in the spread."}, "known_errors": ["Against measurements on small molecules, ωB97M-V missed three of our five marks. Its reaction enthalpies are off by 7 kJ/mol on average (8%) in 27 cases with no transition metal, which passed, and by 20 (24%) in 14 with one, which missed. Its 16 rates of abstraction are off threefold on average, which passed. Its 12 other rates are off twentyfold, and their changes between like cases by 106%, which missed. The worst are its only two of transition metals: Ti(NMe2)4 with NH3 is ten million times too slow, for no known reason, and Fe(CO)4 with H2, which changes spin, 20,000 times too fast. Its 20 activation energies are off by 7 kJ/mol (42%), which missed. In that order CCSD(T), which lacks that Ti case, is off by 6%, 16%, elevenfold, eightfold and 21%. Four more cases have no calculated rate. Nearly all the rates are of silanes and germanes, and none is of Mo, W, Ru, Rh or Ir, nor of an exchange between centres, a silylation, an addition to an oxo or a transfer of O.", "In 47 random cases with a rate, most of them small, a separate search from other random starts gave one over ten times higher in 1 (2%), by 300,000 times, and over ten times lower in 2.", "DFT refines only the potential's lowest saddle for a stage, unless that fails. "], "molecules": {"BCl3": {"spin": "singlet", "reacting_bonds": ["B–Cl 1.74 Å, order 1.33"], "charges_e": ["B +0.16"], "dipole_D": 0.0, "symmetry_number": 6}, "Si(CH3)3(N(CH3)2)": {"spin": "singlet", "reacting_bonds": ["Si–N 1.74 Å, order 1.07"], "charges_e": ["Si +0.41"], "dipole_D": 0.31, "symmetry_number": 1}, "BCl2N(CH3)2": {"spin": "singlet", "reacting_bonds": ["B–N 1.39 Å, order 1.48"], "charges_e": ["B +0.16"], "dipole_D": 3.23, "symmetry_number": 2}, "SiCl(CH3)3": {"spin": "singlet", "reacting_bonds": ["Si–Cl 2.08 Å, order 1.09"], "charges_e": ["Si +0.39"], "dipole_D": 2.32, "symmetry_number": 3}}, "reaction_enthalpy_at_298_K_kJ_mol": {"ωB97M-V": -123.1, "PW6B95-D3(BJ)": -125.6, "PBE0-D3(BJ)": -124.6, "r²SCAN-D4": -122.6, "CCSD(T)": -122.9, "range": "3.0 kJ/mol, 2% of their mean size", "signs": "agree"}, "of_which_zero_point_kJ_mol": 5.2, "reaction_entropy_at_298_K_J_mol_K": -4.7, "ωB97M-V_reaction_free_energy_at_1_bar_kJ_mol": {"100 °C": -121.6, "200 °C": -121.5, "300 °C": -121.4, "400 °C": -121.4}, "paths": [{"whole_spin": "singlet", "tries": 128, "path": "The lowest found. A lower one may exist.", "stages": [{"saddle_between": "the reactants' complex and the products' complex, by descents on the potential, whose saddle is like this one", "imaginary_mode_cm-1": "158i", "enthalpy_over_the_free_reactants_at_298_K_kJ_mol": {"ωB97M-V": -4.6, "PW6B95-D3(BJ)": -2.8, "PBE0-D3(BJ)": -4.4, "r²SCAN-D4": 2.3, "range": "6.9 kJ/mol, of values near zero", "signs": "differ"}, "of_which_zero_point_kJ_mol": 12.3, "entropy_at_298_K_J_mol_K": -215.8, "parting": ["B–Cl 2.01 Å, order 0.71", "Si–N 2.35 Å, order 0.37"], "forming": ["B–N 1.52 Å, order 0.95", "Si–Cl 2.29 Å, order 0.68"], "charge_on_the_first_reactants_atoms_e": -0.15, "structure_Å": "Cl 0.00 0.00 0.00; B -0.98 -1.53 0.84; Cl -2.64 -1.60 0.11; Cl -0.03 -3.03 0.47; C -1.90 -0.02 2.58; H -1.87 0.81 1.86; H -1.75 0.38 3.59; H -2.90 -0.48 2.53; N -0.86 -1.02 2.27; C -0.88 -2.05 3.31; H -1.89 -2.49 3.41; H -0.18 -2.86 3.07; H -0.60 -1.61 4.28; Si 1.15 0.15 1.98; C 2.31 1.38 1.12; H 1.79 2.31 0.84; H 3.13 1.65 1.80; H 2.75 0.96 0.20; C 0.72 1.12 3.52; H 0.28 0.51 4.33; H 1.67 1.53 3.88; H 0.05 1.97 3.31; C 2.21 -1.34 2.26; H 2.51 -1.80 1.31; H 3.13 -0.97 2.75; H 1.78 -2.12 2.90"}], "lowest_complexes_found": [{"what": "the reactants' complex", "enthalpy_over_the_free_reactants_at_298_K_kJ_mol": {"ωB97M-V": -112.9, "PW6B95-D3(BJ)": -105.7, "PBE0-D3(BJ)": -107.0, "r²SCAN-D4": -99.0, "range": "13.9 kJ/mol, 13% of their mean size", "signs": "agree"}, "entropy_at_298_K_J_mol_K": -211.0, "parting": ["B–Cl 1.84 Å, order 1.10", "Si–N 1.88 Å, order 0.75"], "forming": ["B–N 1.63 Å, order 0.81", "Si–Cl 3.29 Å, order 0.06"], "charge_on_the_first_reactants_atoms_e": -0.35}]}], "rates": {"°C": [100, 200, 300, 400], "log10_rate_constant_cm3_per_molecule_and_s": {"ωB97M-V": [-17.0, -16.9, -16.8, -16.7], "PW6B95-D3(BJ)": [-17.3, -17.1, -17.0, -16.9], "PBE0-D3(BJ)": [-17.1, -17.0, -16.9, -16.8], "r²SCAN-D4": [-18.0, -17.7, -17.5, -17.3], "range": [1.0, 0.8, 0.7, 0.6]}, "ωB97M-V_log10_chance_per_collision": [-7.5, -7.5, -7.4, -7.3], "ωB97M-V_limited_at_300_°C_by": "a saddle", "ωB97M-V_tunnelling_factor_at_the_highest_saddle": [0.96, 0.96, 0.97, 0.97]}, "doubts": ["Some of these results are doubtful; see the notes after them."], "notes_on_the_results": {"doubts": ["Its highest saddle lies below the free reactants in electronic energy, where transition-state theory overstates the rate. No barrier was sought on the way into the complex before it."]}, "run_times": ["search over shapes, conformers and spins, with the learned potential OrbMol-v2, 4 runs (4 to 22 atoms): 11 to 74 s each on 4 vCPUs (AMD EPYC).", "ωB97X-D3(BJ) relaxations and vibrations, and single points in four functionals, in PySCF (4 atoms): 66 s on 4 vCPUs (AMD EPYC).", "ωB97X-D3(BJ) relaxations and vibrations, and single points in four functionals, in PySCF, 3 runs (12 to 22 atoms): 268 to 660 s each on 8 vCPUs (AMD EPYC, Intel Xeon).", "search for a reaction's path, with the learned potential OrbMol-v2, 2 runs (26 atoms): 655 to 1,197 s each on 16 vCPUs (AMD EPYC, Intel Xeon).", "ωB97X-D3(BJ) saddle search and vibrations, and single points in four functionals, in PySCF (26 atoms): 4,190 s on 16 vCPUs (AMD EPYC).", "ωB97X-D3(BJ) relaxation of a complex, its vibrations, and single points in four functionals, in PySCF (26 atoms): 2,452 s on 16 vCPUs (AMD EPYC).", "CCSD(T) in a triple-zeta basis, and MP2 in that and a quadruple-zeta one, in PySCF (4 atoms): 63 s on 4 vCPUs (AMD EPYC).", "CCSD(T) in a triple-zeta basis, and MP2 in that and a quadruple-zeta one, in PySCF (22 atoms): 2,165 s on 32 vCPUs (AMD EPYC).", "CCSD(T) in a triple-zeta basis, and MP2 in that and a quadruple-zeta one, in PySCF, 2 runs (12 to 14 atoms): 504 to 616 s each on 16 vCPUs (AMD EPYC)."]}